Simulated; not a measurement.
{"formula": "SrNi2S4", "space_group": "P2_1/m", "property": "elastic stiffness", "method": {"name": "r²SCAN, from the stresses under strains of about 1% with the atoms relaxed, at 0 K", "program": "dft", "known_error": "In our tests of r²SCAN on semiconductors and insulators without moments, the bulk modulus was typically 6% from the measured one (167 crystals), and the shear modulus 4%, mostly too high (57)."}, "notes": ["The constants are the independent ones, in Voigt's notation, with x along a and y in the plane of a and b.", "The first three moduli are a polycrystal's, as Hill's means of Reuss's and Voigt's bounds, and they give the sound speeds and the Debye temperature. The hydrostatic bulk modulus is a single crystal's, in the limit of zero pressure. The minimum conductivity is Cahill's estimate of what vibrations alone would carry in the same solid fully disordered, at high temperature, and isn't the crystal's.", "An elastically stable crystal can still have unstable vibrations."], "values": {"bulk_modulus_GPa": 60.1, "shear_modulus_GPa": 27.8, "young_modulus_GPa": 72.3, "poisson_ratio": 0.3, "elastically_stable": true, "elastic_constants_GPa": {"C11": 103, "C12": 44.7, "C13": 47.7, "C22": 129, "C23": 33.8, "C33": 73.3, "C44": 25.2, "C55": 31.0, "C66": 33.4, "C15": -11.3, "C25": -13.1, "C35": 4.8, "C46": -5.6}, "density_g_per_cm3": 4.12, "hydrostatic_bulk_modulus_GPa": 58.3, "bulk_modulus_bounds_GPa": [58.3, 61.9], "shear_modulus_bounds_GPa": [25.8, 29.8], "universal_anisotropy_index": 0.85, "bulk_over_shear_modulus": 2.16, "young_moduli_along_x_y_z_GPa": [62.9, 102, 45.5], "linear_compressibilities_along_x_y_z_per_TPa": [3.88, 4.23, 9.05], "longitudinal_sound_speed_km_per_s": 4.86, "transverse_sound_speed_km_per_s": 2.6, "mean_sound_speed_km_per_s": 2.9, "debye_temperature_K": 323, "minimum_lattice_thermal_conductivity_W_per_m_K": 0.78}, "structure": {"cell": {"a": 6.291, "b": 6.437, "c": 6.968, "beta": 107.98}, "sites": [["Sr", "2e", 0.2984, 0.25, 0.5007], ["Ni", "2a", 0, 0, 0], ["Ni", "2e", 0.5159, 0.25, 0.0066], ["S", "2e", 0.0369, 0.25, 0.7966], ["S", "2e", 0.8018, 0.25, 0.5048], ["S", "4f", 0.3636, 0.0065, 0.1384]], "relaxed_in": "r²SCAN", "starting_structure": "a guess, made by putting other elements into a known structure and scaling its cell"}, "ground_state": {"method": "r²SCAN", "program": "dft", "energy_above_hull_meV_per_atom": 86, "magnetic_order": "none"}, "notes_on_the_results": {"notes": ["The remaining notes are on the crystal's structure and ground state.", "At its size, the gap in r²SCAN is typically 20 to 40% too narrow, by our tests, and can be under half the real one."]}, "run_times": {"this_property": ["r²SCAN relaxation in a fixed cell for the elastic constants, 9 runs (14 atoms, 192 k-points): from 13 s (1 step) to 39 s (5 steps) on 16 vCPUs, summing to 4.3 min."]}}